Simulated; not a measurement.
{"material": "amorphous Al₇₂Sr₁₆Si₁₂ oxide", "family": "silicate, aluminate and oxynitride glasses", "design": {"Al": 72, "Mg": 0, "Sr": 16, "La": 0, "Y": 0, "Sc": 0, "Ta": 0, "Ti": 0, "nitrogen": 0}, "nominal_atomic_percent": {"Al": 29.03, "Sr": 6.45, "Si": 4.84, "O": 59.68}, "method": "One small cell of this glass, which a learned potential quenched from the melt. r²SCAN in the DFT code relaxed the atoms without spin, in a cell whose volume the potential had set, and HSE06 was run on the result. A gap lies between a cell's highest filled and lowest empty levels at Γ, so tail and defect states count. The formation energy is from the elements' crystals and O₂ and N₂ molecules, with no correction. The quench is many orders of magnitude faster than any real melt's, and the glass has no hydrogen or pores, so a deposited film may be denser or lighter. This composition may crystallise or unmix when it is really melted.", "check_against_measurements": "None of these values has been checked against measurements.", "atoms_in_the_cell": {"Al": 24, "O": 49, "Si": 4, "Sr": 5}, "shows_crystalline_order": false, "formation_energy_ev_per_atom": -3.145, "r2scan_gap_ev": 4.186, "hse06_gap_ev": 5.257, "relaxation": {"converged": true, "steps": 6, "energy_change_ev": -0.061, "largest_force_left_ev_per_angstrom": 0.023}, "structure_from_the_learned_potential": {"cubic_cell_side_angstrom": 10.21, "positions_angstrom": {"Al": [[8.547, 4.676, 0.532], [7.934, 9.454, 7.494], [3.836, 7.69, 8.134], [8.441, 6.763, 5.495], [0.656, 3.178, 6.68], [10.084, 2.76, 9.402], [7.277, 1.434, 9.685], [7.034, 6.361, 8.417], [0.672, 0.515, 8.153], [5.441, 4.153, 0.217], [2.448, 6.863, 2.983], [7.509, 9.268, 4.322], [1.62, 6.284, 6.053], [3.644, 4.127, 2.894], [3.175, 2.311, 8.553], [4.19, 2.755, 5.501], [0.645, 4.545, 1.947], [7.828, 4.029, 7.34], [6.799, 4.798, 3.104], [7.572, 8.658, 0.217], [1.4, 2.118, 3.916], [9.569, 7.476, 2.193], [4.734, 0.265, 3.823], [4.842, 4.763, 7.777]], "O": [[7.386, 3.152, 3.467], [9.453, 5.665, 1.953], [5.211, 6.529, 7.829], [2.609, 6.92, 4.719], [0.249, 1.013, 9.789], [7.273, 0.727, 8.102], [5.057, 4.966, 3.425], [5.822, 9.155, 3.985], [4.414, 9.036, 7.111], [9.698, 9.61, 7.529], [5.794, 2.213, 0.115], [9.443, 3.402, 7.757], [4.598, 4.276, 6.161], [2.05, 10.014, 7.354], [8.389, 5.788, 9.422], [1.066, 7.773, 2.5], [0.753, 1.876, 5.538], [1.428, 2.368, 8.141], [1.447, 4.591, 6.221], [3.991, 3.783, 8.938], [3.823, 7.582, 2.165], [4.15, 3.281, 1.441], [3.844, 1.633, 6.964], [10.169, 6.967, 5.861], [1.188, 0.607, 3.049], [3.378, 0.016, 4.968], [6.913, 4.601, 1.301], [0.426, 3.162, 2.919], [7.908, 0.788, 4.435], [6.452, 4.397, 8.532], [0.279, 4.123, 0.257], [7.314, 2.958, 6.093], [5.459, 1.745, 4.673], [3.361, 1.286, 9.986], [7.499, 8.137, 8.645], [8.403, 2.794, 10.132], [7.721, 8.464, 5.926], [9.216, 8.168, 0.632], [4.691, 5.746, 0.334], [8.81, 8.501, 3.441], [6.173, 7.854, 0.859], [4.368, 0.693, 2.138], [7.821, 5.785, 6.866], [2.329, 6.986, 7.545], [7.521, 0.143, 0.61], [7.478, 6.065, 4.177], [3.071, 2.889, 4.093], [2.251, 5.169, 2.438], [3.764, 8.106, 9.843]], "Si": [[7.099, 2.191, 4.718], [4.433, 1.749, 0.918], [4.669, 7.288, 0.774], [3.465, 0.015, 6.601]], "Sr": [[2.168, 9.658, 1.165], [10.171, 7.246, 8.655], [9.146, 1.262, 2.102], [0.714, 9.313, 4.923], [5.128, 6.912, 5.008]]}}, "structure_relaxed_by_dft": {"cubic_cell_side_angstrom": 10.21, "positions_angstrom": {"Al": [[8.549, 4.671, 0.544], [7.944, 9.456, 7.464], [3.83, 7.704, 8.114], [8.446, 6.742, 5.5], [0.666, 3.187, 6.681], [10.072, 2.747, 9.406], [7.278, 1.407, 9.681], [7.03, 6.385, 8.434], [0.664, 0.532, 8.099], [5.455, 4.146, 0.229], [2.452, 6.868, 2.961], [7.511, 9.267, 4.316], [1.634, 6.279, 6.02], [3.64, 4.124, 2.908], [3.17, 2.316, 8.559], [4.198, 2.778, 5.504], [0.64, 4.543, 1.967], [7.823, 4.035, 7.375], [6.811, 4.769, 3.123], [7.586, 8.661, 0.209], [1.38, 2.118, 3.937], [9.572, 7.489, 2.18], [4.741, 0.281, 3.827], [4.836, 4.766, 7.797]], "O": [[7.426, 3.127, 3.478], [9.457, 5.676, 1.958], [5.213, 6.534, 7.839], [2.63, 6.906, 4.694], [0.218, 0.988, 9.745], [7.288, 0.722, 8.09], [5.066, 4.93, 3.446], [5.825, 9.167, 3.974], [4.432, 9.05, 7.106], [9.712, 9.612, 7.458], [5.789, 2.203, 0.108], [9.448, 3.415, 7.766], [4.576, 4.301, 6.179], [2.075, 10.015, 7.373], [8.371, 5.787, 9.446], [1.071, 7.787, 2.492], [0.733, 1.862, 5.559], [1.433, 2.373, 8.141], [1.452, 4.587, 6.192], [3.977, 3.788, 8.945], [3.837, 7.569, 2.15], [4.154, 3.275, 1.454], [3.845, 1.652, 6.963], [10.177, 6.955, 5.817], [1.16, 0.614, 3.056], [3.384, 0.037, 4.974], [6.921, 4.581, 1.321], [0.407, 3.173, 2.953], [7.917, 0.784, 4.493], [6.44, 4.402, 8.555], [0.253, 4.098, 0.286], [7.319, 2.98, 6.108], [5.47, 1.764, 4.677], [3.35, 1.295, 10.0], [7.534, 8.148, 8.633], [8.397, 2.776, 10.131], [7.73, 8.45, 5.907], [9.235, 8.166, 0.61], [4.705, 5.734, 0.334], [8.809, 8.542, 3.403], [6.181, 7.833, 0.81], [4.357, 0.693, 2.139], [7.834, 5.792, 6.895], [2.34, 6.983, 7.509], [7.521, 0.136, 0.622], [7.476, 6.049, 4.188], [3.058, 2.895, 4.109], [2.253, 5.166, 2.442], [3.748, 8.09, 9.828]], "Si": [[7.116, 2.189, 4.747], [4.434, 1.751, 0.923], [4.666, 7.286, 0.754], [3.479, 0.028, 6.603]], "Sr": [[2.115, 9.681, 1.171], [10.158, 7.202, 8.629], [9.094, 1.294, 2.143], [0.68, 9.316, 4.932], [5.133, 6.901, 4.992]]}}, "run_times": ["a learned potential's quench at 7 K/ps in LAMMPS, 4 melts to a run, 4 runs (399 to 400 atoms): 3,048 to 3,181 s each on 4 vCPUs (AMD EPYC).", "a learned potential's quench of 6 small cells in LAMMPS (82 atoms): 274 s on 4 vCPUs (AMD EPYC).", "r²SCAN relaxation, 6 runs (77 to 82 atoms): 26 to 43 s each on 16 vCPUs (AMD EPYC, Intel Xeon).", "r²SCAN single point, 6 runs (77 to 82 atoms): 7 to 11 s each on 16 vCPUs (AMD EPYC).", "HSE06 single point, 6 runs (77 to 82 atoms): 12 to 21 s each on 16 vCPUs (AMD EPYC, Intel Xeon)."]}